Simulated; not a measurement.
{"formula": "Ti6BSe2", "space_group": "P-62m", "property": "plasma frequency and Fermi velocity", "method": {"name": "r²SCAN", "program": "The DFT code and BoltzTraP2 26.3.1", "known_error": "In our tests on 28 metals, its plasma frequencies missed the measured ones by 13% in the median and were mostly too high, most of all in the magnets Fe and FeSn, at 1.7 and 2.6 times the measured."}, "notes": ["BoltzTraP2 interpolated the bands from 140 irreducible k-points. The sums over the Fermi surface are at 300 K, without spin–orbit coupling. The plasma frequency is Drude's, unscreened. All electrons are taken to have one mean free path λ, which isn't calculated. Correlations that make electrons heavier are left out."], "structure": {"cell": {"a": 6.677, "c": 3.431}, "sites": [["Ti", "3f", 0.3988, 0, 0], ["Ti", "3g", 0.7658, 0, 0.5], ["B", "1a", 0, 0, 0], ["Se", "2d", "1/3", "2/3", 0.5]], "relaxed_in": "r²SCAN", "starting_structure": "a guess, made by putting other elements into another crystal's structure, and relaxing or resizing it with learned potentials"}, "values": {"plasma_frequency_eV": 2.22, "rms_fermi_velocity_1e5_m_per_s": 1.92, "resistivity_times_mean_free_path_1e-16_ohm_m2": 20.6, "lowest_plasma_frequency_eV": 1.89, "highest_plasma_frequency_eV": 2.37, "resistivity_times_mean_free_path_along_best_axis_1e-16_ohm_m2": 18.2, "resistivity_times_mean_free_path_along_worst_axis_1e-16_ohm_m2": 28.0}, "ground_state": {"method": "r²SCAN", "program": "dft", "energy_above_hull_meV_per_atom": 6, "magnetic_order": "none"}, "notes_on_the_results": {"notes": ["The plasma frequency is 2.37 eV in the ab plane and 1.89 along c, with a root mean square of 2.22. On their own k-mesh, these sums have 0.76 states per eV and atom at the Fermi level.", "The resistivity times λ is 18.2 × 10⁻¹⁶ Ω m² in the ab plane and 28.0 along c, with a harmonic mean of 20.6."]}, "run_times": {"this_property": ["r²SCAN single point with band energies, 2 runs (9 atoms, 432 k-points): 24 s (bands at 64 k-points) and 27 s (bands at 140 k-points) on 4 vCPUs (AMD EPYC).", "r²SCAN single point with band energies (9 atoms, 432 k-points, bands at 320 k-points): 19 s on 16 vCPUs (AMD EPYC).", "BoltzTraP2, band interpolation and Boltzmann transport, 2 runs (9 atoms, 6 bands): 3 s (64 irreducible k-points) and 3 s (140 irreducible k-points) on 4 vCPUs (Intel Xeon).", "Together these used 8.9 vCPU-minutes."]}}